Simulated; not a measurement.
{"formula": "Ag9GaS6", "space_group": "P1", "property": "Bader charges", "method": {"name": "r²SCAN, with Bader's analysis of the density", "program": "our DFT code", "known_error": "In our tests on over 100 crystals, our DFT code's and VASP's mean charges of an element differed by 0.01 e in the median, and by about 0.3 e at most, in perchlorates, where our DFT code's match a calculation with all the electrons."}, "notes": ["Sites are numbered by element in the order of the structure's list, and are given only where an element's atoms differ by 0.05 e or more.", "A Bader charge is not an oxidation state: in a salt it's usually smaller, and in an alloy it also counts how the atoms share the space.", "Our own script averages the atoms' charges, and gives any maximum of the density on a bond between two like atoms of a non-metal or metalloid to those atoms.", "The remaining notes are on the crystal's structure and ground state.", "r²SCAN puts Cu's and Ag's filled d levels too high, so such a compound's gap is typically 0.6 to 1.1 eV too narrow, and can close."], "values": {"mean_charges_e": {"Ag": 0.38, "Ga": 1.32, "S": -0.79}, "charges_of_unlike_sites_e": {"Ag1": 0.37, "Ag2": 0.33, "Ag3": 0.39, "Ag4": 0.41, "Ag5": 0.37, "Ag6": 0.39, "Ag7": 0.41, "Ag8": 0.36, "Ag9": 0.41, "S1": -0.82, "S2": -0.84, "S3": -0.73, "S4": -0.84, "S5": -0.84, "S6": -0.69}, "mean_basin_volumes_Å3": {"Ag": 18.8, "Ga": 11.9, "S": 22.3}}, "structure": {"cell": {"a": 7.569, "b": 7.614, "c": 7.651, "alpha": 89.96, "beta": 60.43, "gamma": 60.32}, "sites": [["Ag", "1a", 0, 0, 0], ["Ag", "1a", 0.0283, 0.1967, 0.6112], ["Ag", "1a", 0.2842, 0.7417, 0.5503], ["Ag", "1a", 0.3285, 0.9634, 0.1316], ["Ag", "1a", 0.4809, 0.5061, 0.0033], ["Ag", "1a", 0.5205, 0.9855, 0.5415], ["Ag", "1a", 0.6091, 0.344, 0.5738], ["Ag", "1a", 0.6783, 0.0521, 0.8531], ["Ag", "1a", 0.9305, 0.6208, 0.5372], ["Ga", "1a", 0.9487, 0.5071, 0.0472], ["S", "1a", 0.1801, 0.3894, 0.6857], ["S", "1a", 0.2066, 0.3651, 0.154], ["S", "1a", 0.4657, 0.7339, 0.7658], ["S", "1a", 0.6931, 0.3978, 0.1918], ["S", "1a", 0.7125, 0.8688, 0.1458], ["S", "1a", 0.9751, 0.9537, 0.4579]], "relaxed_in": "r²SCAN", "starting_structure": "a guess, made by putting other elements into another crystal's structure, and relaxing or resizing it with learned potentials"}, "ground_state": {"method": "r²SCAN", "program": "our DFT code", "energy_above_hull_meV_per_atom": 0, "magnetic_order": "none"}, "run_times": {"this_property": ["Our DFT code, r²SCAN single point with Bader charges (16 atoms, 5×5×5 k-mesh): 26 s on 16 vCPUs (AMD EPYC)."]}}